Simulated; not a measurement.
{"material": "I4/mmm WSi₂(101) on Cm B₄C(010)", "family": "metals on semiconductors and insulators", "design": {"substrate": "B4C", "film": "WSi2", "fit": 1}, "method": "One abrupt interface between two stoichiometric slabs in vacuum, at 0 K, with the film strained to the substrate. Indices are on the axes of each space group's standard setting. Each crystal was relaxed beforehand in r²SCAN+rVV10 in VASP. The learned potential PET-MAD ranked its faces and endings, and with D3 chose the arrangement, and but for magnetic metals and some other magnets set the film's thinning and inner displacements and each slab's far face, which DFT holds as they are. r²SCAN+rVV10 in our DFT code (PAW, 480 eV, dipole correction) relaxed up to 6 Å on each side of the interface, and the same atoms of each slab alone, for up to three pairs of endings. The values are those of the pair with the highest work of separation less the cost of its two cuts, which is the potential's less what the bare slabs gain in DFT. That pair's bare substrate is then looked up in a table, made once beforehand, of the slabs that this library's calculations relaxed for the same cut of that face. The lowest in the same cell and on the same k-mesh is taken, unless one on another mesh, or in a smaller cell that tiles this one, is clearly lower. Any with more paired anions is passed over. The table's slab is run as it stands, in this cell and on this k-mesh, and here it's 0.24 J/m² lower than the search's own. So the work of separation, the substrate's bare levels and the dipole are that slab's. The bare film is the search's own, and may not be its lowest. The field that carries the joined cell's band edges to the interface is still fitted with the search's own slab. Band edges are those of the unstrained bulk crystals in HSE06, plus any spin–orbit shift, lined up by the atoms' potentials in each slab's middle, and followed to the interface along any field there.", "check_against_measurements": {"summary": "The barriers were compared with published measurements on 249 pairs, whatever face was measured and with a pair's two barriers related by its measured gap, and were 0.45 eV off for electrons and 0.53 for holes (root mean square), with the largest misses on wide gaps. Their differences between two substrates under one metal beat predicting none, though for electrons only narrowly without the gaps of over 5 eV, but those between two metals on one substrate didn't: they were 0.44 eV off against 0.38, though 70% of those measured at 0.2 eV or more had the right sign. The works were compared with those of 62 pairs, mostly from liquid drops on ceramics or glass and then raised by 28% (the median by which the solid metals' calculated surface energies exceed their liquids' measured surface tensions), and were 0.76 J/m² too high on average, most of all on nitrides, SiC and diamond, and their differences were worse than predicting none (1.04 against 0.54 J/m²). The dipole is unchecked. Where two metals' barriers were calculated to differ by 0.65 eV or more, the measured difference was typically a third of that, so a ranking of metals is the calculation's, and may not hold in real contacts. The 25 electron barriers that were calculated at 0.6 eV or less, with 1.5 eV or more for holes, were 0.5 eV too low on average. About a fifth of the library was added after this comparison: most of its magnets, ordered alloys and semimetals, every crystal of over 24 atoms, and those with Pr, Nd or a noble gas. Eleven electron barriers with those metals, seven of them Cr's, were then 0.77 eV off, or 0.43 without Cr on BN, which was 2.2 eV too low. Three more were stopped unfinished.", "properties": {"electron barrier": {"bar": "missed, with an error in a change of substrate of 0.63 eV, against a bar of 0.40 and 1.31 for predicting no change", "least_change_taken_as_resolved": "0.65 eV"}, "hole barrier": {"bar": "missed, with an error in a change of substrate of 0.80 eV, against a bar of 0.40 and 1.71 for predicting no change", "least_change_taken_as_resolved": "0.8 eV"}}, "failed": {"a barrier's change between two metals on one substrate": "an error of 0.44 eV, against a bar of 0.40 and 0.38 for predicting no change", "work of separation": "an error in a change of 1.04 J/m², against a bar of 0.45 and 0.54 for predicting no change"}}, "known_limit": "Against measurements of liquid metals on crystals with a gap, this method's works of separation did worse than predicting no change. They are those of ideal, clean faces, and can be many times the measured ones, above all on diamond, SiC and nitrides.", "warnings": ["B₄C is a small ordered cell, which stands for a crystal whose mixed atoms are usually disordered. Its gap and band edges may differ from a random one's by a few tenths of an eV.", "Real boron carbide's gap is much narrower than any ordered cell's.", "Nothing tests how far the two crystals would react in time, or whether this interface could be grown. Other faces, endings or oxygen contents can give very different values."], "caution": "Some of these results are doubtful; see the notes after them.", "substrate": {"formula": "B4C", "space_group": "Cm", "lattice_lengths_A": [8.747, 5.592, 5.041], "face": "(010)", "cells_in_the_ending": 1, "outer_planes_before_relaxing": "B₂, B₂ at 0.5 Å, B₄C₃ at 1.4 Å, B₂ at 2.3 Å", "on_the_relaxed_bare_face": "each element's outermost atom lies at a depth of 0.0 Å for B and 1.7 Å for C", "hse06_gap_eV": 3.78, "r2scan_rvv10_gap_without_spin_orbit_coupling_eV": 3.19, "spin_orbit_coupling_included": false, "bare_ionisation_energy_eV": 6.68, "bare_electron_affinity_eV": 2.9}, "film": {"formula": "WSi2", "space_group": "I4/mmm", "lattice_lengths_A": [3.204, 3.204, 7.795], "face": "(101)", "cells_in_the_ending": 1, "outer_planes_before_relaxing": "Si, W at 1.0 Å, Si at 2.0 Å, Si at 3.0 Å", "on_the_relaxed_bare_face": "each element's outermost atom lies at a depth of 0.0 Å for Si and 1.0 Å for W", "note": "The lattice lengths are the unstrained crystal's, and the bare levels the strained film's.", "bare_work_function_eV": 5.18}, "fit": "9 cells of WSi₂(101) on 3 of B₄C(010), with [1-5-1] along [100], in 115.9 Å² and 378 atoms; the film is strained by −1.2% and −3.4% in the plane and +1.4% along its normal", "values": {"electron_barrier_eV": 2.15, "hole_barrier_eV": 1.64, "work_of_separation_J_per_m2": 2.77, "shortest_distance_across_A": 1.87, "interface_dipole_eV": 0.14}, "standard_errors": {}, "definitions": {"electron_barrier_eV": "The substrate's conduction edge less the Fermi level.", "hole_barrier_eV": "The Fermi level less the substrate's valence edge.", "work_of_separation_J_per_m2": "The energy to part the interface into two relaxed slabs, with the film still strained.", "shortest_distance_across_A": "The shortest distance between an atom of the substrate and one of the film.", "interface_dipole_eV": "How far joining raises the film's levels against the substrate's, from where a common vacuum level puts them."}, "search": ["the learned potential PET-MAD, with D3's dispersion, relaxed 32 placings of 2 pairs of endings, and has a work of separation of 3.28 J/m² for this one, against its own bare slabs", "B₄C ends, before relaxing and in one cell of its face, in B₂, B₂ at 0.5 Å, B₄C₃ at 1.4 Å, B₂ at 2.3 Å", "WSi₂ ends, before relaxing and in one cell of its face, in Si, W at 1.0 Å, Si at 2.0 Å, Si at 3.0 Å"], "other_endings": ["with B₄C ending in B, B₂ at 0.5 Å, B at 1.0 Å, B₄C₃ at 1.9 Å (the cut goes through a plane of B₂, and leaves it partly filled, with B), the search's own cells rank 0.45 J/m² behind in the same DFT, and that pair was taken no further"], "bonding": "shortest distance across 1.87 Å (Si–C, the film's atom first); contacts within 1.17 times their covalent radii and 0.7 Å of both atoms' shortest: Si–C 2.6 per nm² at 1.87–2.04 Å, Si–B 9.5 per nm² at 1.89–2.26 Å, W–B 5.2 per nm² at 2.25–2.57 Å", "structure": {"cell_A": [[-4.211, 7.666, 0.0], [-10.913, -7.666, 0.0], [0.0, 0.0, 43.2]], "symbols": "B B B B B B B B C C C B B B B B B B B B B B B C C C B B B B B B B B B B B B C C C B B B B B B B B B B B B C C C B B B B B B B B B B B B C C C B B B B B B B B B B B B C C C B B B B B B B B B B B B C C C B B B B B B B B B B B B C C C B B B B B B B B B B B B C C C B B B B B B B B B B B B C C C B B B B B B B B B B B B C C C B B B B B B B B B B B B C C C B B B B B B B B B B B B C C C B B B B B B B B B B B B C C C B B B B B B B B B B B B C C C B B B B B B B B B B B B C C C B B B B B B B B B B B B C C C B B B B B B B B B B B B C C C B B B B Si W Si Si W Si Si W Si Si W Si Si W Si Si W Si Si W Si Si W Si Si W Si Si W Si Si W Si Si W Si Si W Si Si W Si Si W Si Si W Si Si W Si Si W Si Si W Si Si W Si Si W Si Si W Si Si W Si Si W Si Si W Si Si W Si Si W Si Si W Si Si W Si Si W Si Si W Si Si W Si Si W Si Si W Si Si W Si Si W Si", "substrate_atoms": 270, "positions_from_the_learned_potential_A": [[-7.08, 4.87, 7.32], [-5.67, 5.7, 7.32], [-5.67, 4.17, 7.85], [-2.86, -1.26, 7.86], [-7.19, 3.76, 8.63], [-4.58, 5.27, 8.64], [-1.31, -0.84, 8.61], [-6.78, 1.48, 8.38], [-3.81, -2.36, 8.66], [-5.77, 0.56, 8.74], [-7.81, 2.39, 8.73], [-2.9, -1.08, 9.57], [-5.62, 4.01, 9.57], [-5.0, 1.02, 9.99], [-8.55, 1.91, 9.99], [-5.61, 5.76, 10.06], [-7.12, 4.85, 10.08], [-8.56, 0.2, 10.54], [-5.0, 2.72, 10.54], [-10.92, -7.66, 11.43], [-7.54, 1.41, 11.44], [-8.51, 2.93, 11.43], [-4.7, -2.35, 11.48], [-5.9, 1.5, 11.44], [-7.83, 4.38, 11.44], [-4.94, 6.26, 11.43], [-5.01, 2.73, 12.33], [-8.55, 0.19, 12.34], [-7.11, 4.85, 12.79], [-5.61, 5.76, 12.81], [-8.55, 1.92, 12.86], [-5.0, 1.02, 12.87], [-5.62, 4.02, 13.32], [-2.91, -1.1, 13.33], [-7.15, 3.83, 14.23], [-4.61, 5.25, 14.23], [-1.37, -0.89, 14.23], [-6.82, 1.49, 14.23], [-3.79, -2.33, 14.23], [-5.73, 0.56, 14.23], [-7.89, 2.44, 14.23], [-2.91, -1.1, 15.13], [-5.62, 4.02, 15.14], [-5.0, 1.02, 15.59], [-8.55, 1.92, 15.6], [-5.61, 5.76, 15.65], [-7.11, 4.85, 15.66], [-8.55, 0.19, 16.12], [-5.01, 2.73, 16.12], [-4.21, 7.66, 17.02], [-7.55, 1.42, 17.02], [-8.51, 2.94, 17.02], [-4.72, -2.35, 17.02], [-5.9, 1.51, 17.02], [-7.84, 4.39, 17.02], [-4.95, 6.27, 17.02], [-5.01, 2.73, 17.92], [-8.55, 0.19, 17.93], [-7.11, 4.85, 18.38], [-5.61, 5.76, 18.4], [-8.55, 1.92, 18.45], [-5.0, 1.02, 18.46], [-5.62, 4.02, 18.91], [-2.91, -1.1, 18.92], [-7.15, 3.85, 19.82], [-4.62, 5.26, 19.87], [-1.36, -0.91, 19.85], [-6.79, 1.48, 19.74], [-3.8, -2.34, 19.82], [-5.72, 0.53, 19.79], [-7.86, 2.43, 19.79], [-2.9, -1.11, 20.72], [-5.65, 4.04, 20.75], [-4.99, 0.98, 21.13], [-8.54, 1.89, 21.11], [-5.65, 5.78, 21.35], [-7.15, 4.85, 21.28], [-8.54, 0.13, 21.57], [-5.06, 2.72, 21.68], [-15.07, 0.02, 22.64], [-7.52, 1.3, 22.43], [-8.45, 2.87, 22.54], [-4.68, -2.42, 23.38], [-5.94, 1.41, 22.44], [-7.99, 4.36, 22.51], [-5.03, 6.35, 22.77], [-5.15, 2.64, 23.46], [-8.42, 0.0, 23.31], [-8.37, 1.68, 23.88], [-5.34, 0.98, 23.89], [-12.95, -2.79, 7.32], [-11.55, -1.96, 7.32], [-11.55, -3.5, 7.85], [-12.94, -1.26, 7.86], [-2.15, 3.76, 8.63], [-10.45, -2.39, 8.64], [-11.4, -0.84, 8.61], [-1.74, 1.48, 8.38], [-2.98, 5.3, 8.66], [-0.73, 0.56, 8.74], [-2.77, 2.39, 8.73], [-12.98, -1.08, 9.57], [-11.49, -3.66, 9.57], [-10.87, -6.65, 9.99], [-3.51, 1.91, 9.99], [-11.48, -1.91, 10.06], [-12.99, -2.82, 10.08], [-3.52, 0.2, 10.54], [-10.88, -4.94, 10.54], [-10.09, 0.01, 11.43], [-2.5, 1.41, 11.44], [-3.47, 2.93, 11.43], [-3.87, 5.32, 11.48], [-0.86, 1.5, 11.44], [-2.79, 4.38, 11.44], [-10.81, -1.41, 11.43], [-10.88, -4.93, 12.33], [-3.51, 0.19, 12.34], [-12.98, -2.82, 12.79], [-11.48, -1.91, 12.81], [-3.51, 1.92, 12.86], [-10.87, -6.65, 12.87], [-11.49, -3.64, 13.32], [-12.99, -1.1, 13.33], [-2.11, 3.83, 14.23], [-10.49, -2.41, 14.23], [-11.45, -0.89, 14.23], [-1.78, 1.49, 14.23], [-2.96, 5.34, 14.23], [-0.69, 0.56, 14.23], [-2.85, 2.44, 14.23], [-12.99, -1.1, 15.13], [-11.49, -3.64, 15.14], [-10.87, -6.65, 15.59], [-3.51, 1.92, 15.6], [-11.48, -1.91, 15.65], [-12.98, -2.82, 15.66], [-3.51, 0.19, 16.12], [-10.88, -4.93, 16.12], [-10.08, -0.0, 17.02], [-2.51, 1.42, 17.02], [-3.47, 2.94, 17.02], [-3.89, 5.32, 17.02], [-0.86, 1.51, 17.02], [-2.8, 4.39, 17.02], [-10.82, -1.4, 17.02], [-10.88, -4.93, 17.92], [-3.51, 0.19, 17.93], [-12.98, -2.82, 18.38], [-11.48, -1.91, 18.4], [-3.51, 1.92, 18.45], [-10.87, -6.65, 18.46], [-11.49, -3.64, 18.91], [-12.99, -1.1, 18.92], [-2.12, 3.84, 19.83], [-10.48, -2.41, 19.84], [-11.45, -0.91, 19.82], [-1.74, 1.49, 19.8], [-2.98, 5.33, 19.83], [-0.67, 0.55, 19.82], [-2.83, 2.42, 19.83], [-12.99, -1.11, 20.71], [-11.51, -3.63, 20.7], [-10.86, -6.65, 21.17], [-3.52, 1.92, 21.19], [-11.51, -1.92, 21.26], [-13.01, -2.81, 21.28], [-3.49, 0.17, 21.69], [-10.86, -4.89, 21.62], [-10.02, -0.11, 22.51], [-2.51, 1.42, 22.62], [-3.54, 2.94, 22.62], [-3.97, 5.33, 22.97], [-0.84, 1.52, 22.55], [-2.98, 4.4, 22.52], [-10.87, -1.43, 22.59], [-10.86, -4.93, 23.34], [-3.51, 0.17, 23.49], [-3.57, 1.92, 24.03], [-10.81, -6.53, 24.02], [-7.91, -2.79, 7.32], [-6.5, -1.96, 7.32], [-6.5, -3.5, 7.85], [-7.9, -1.26, 7.86], [-8.02, -3.9, 8.63], [-5.41, -2.39, 8.64], [-6.35, -0.84, 8.61], [-11.82, 1.48, 8.38], [-8.85, -2.36, 8.66], [-10.82, 0.56, 8.74], [-8.64, -5.28, 8.73], [-7.94, -1.08, 9.57], [-6.45, -3.66, 9.57], [-10.04, 1.02, 9.99], [-9.38, -5.76, 9.99], [-6.44, -1.91, 10.06], [-7.95, -2.82, 10.08], [-13.6, 0.2, 10.54], [-10.05, 2.72, 10.54], [-5.05, 0.01, 11.43], [-12.58, 1.41, 11.44], [-9.34, -4.74, 11.43], [-9.74, -2.35, 11.48], [-10.94, 1.5, 11.44], [-8.66, -3.28, 11.44], [-5.77, -1.41, 11.43], [-10.05, 2.73, 12.33], [-13.59, 0.19, 12.34], [-7.94, -2.82, 12.79], [-6.44, -1.91, 12.81], [-9.38, -5.74, 12.86], [-10.04, 1.02, 12.87], [-6.45, -3.64, 13.32], [-7.95, -1.1, 13.33], [-7.98, -3.83, 14.23], [-5.44, -2.41, 14.23], [-6.41, -0.89, 14.23], [-11.86, 1.49, 14.23], [-8.83, -2.33, 14.23], [-10.78, 0.56, 14.23], [-8.72, -5.23, 14.23], [-7.95, -1.1, 15.13], [-6.45, -3.64, 15.14], [-10.04, 1.02, 15.59], [-9.38, -5.74, 15.6], [-6.44, -1.91, 15.65], [-7.94, -2.82, 15.66], [-13.59, 0.19, 16.12], [-10.05, 2.73, 16.12], [-5.04, -0.0, 17.02], [-12.59, 1.42, 17.02], [-9.34, -4.73, 17.02], [-9.76, -2.35, 17.02], [-10.94, 1.51, 17.02], [-8.67, -3.28, 17.02], [-5.78, -1.4, 17.02], [-10.05, 2.73, 17.92], [-13.59, 0.19, 17.93], [-7.94, -2.82, 18.38], [-6.44, -1.91, 18.4], [-9.38, -5.74, 18.45], [-10.04, 1.02, 18.46], [-6.45, -3.64, 18.91], [-7.95, -1.1, 18.92], [-7.98, -3.82, 19.83], [-5.43, -2.43, 19.82], [-6.39, -0.92, 19.81], [-11.85, 1.49, 19.75], [-8.83, -2.34, 19.82], [-10.78, 0.55, 19.8], [-8.7, -5.22, 19.78], [-7.91, -1.13, 20.67], [-6.46, -3.65, 20.75], [-10.04, 1.01, 21.13], [-9.34, -5.72, 21.14], [-6.39, -1.96, 21.26], [-7.96, -2.77, 21.28], [-13.55, 0.19, 21.69], [-10.02, 2.72, 21.7], [-5.01, -0.11, 22.54], [-12.51, 1.46, 22.52], [-9.29, -4.59, 22.52], [-9.93, -2.43, 23.25], [-10.88, 1.5, 22.56], [-8.7, -3.12, 22.62], [-5.56, -1.54, 22.5], [-9.87, 2.51, 23.54], [-13.48, 0.32, 23.53], [-9.28, -5.61, 23.78], [-9.91, 0.81, 23.99], [-13.51, -1.7, 35.88], [-3.94, 4.02, 34.89], [-4.26, 6.33, 33.98], [-12.86, -0.75, 32.98], [-3.29, 4.97, 31.94], [-14.51, -0.38, 30.96], [-4.92, 5.33, 29.97], [-13.53, -1.72, 28.99], [-3.96, 4.03, 27.97], [-4.28, 6.28, 26.89], [-2.95, 2.64, 26.14], [-3.17, 4.86, 24.96], [-6.23, 3.41, 35.88], [-7.58, 1.46, 34.89], [-7.89, 3.77, 33.98], [-5.59, 4.37, 32.98], [-6.92, 2.42, 31.94], [-7.24, 4.73, 30.96], [-8.56, 2.79, 29.95], [-6.27, 3.4, 28.95], [-7.6, 1.44, 27.92], [-7.91, 3.76, 26.89], [-6.54, 0.18, 25.98], [-6.83, 2.43, 25.04], [-1.0, 0.0, 35.88], [-6.56, 5.72, 34.89], [-2.66, 0.36, 33.98], [-11.27, -6.71, 32.98], [-1.69, -0.99, 31.94], [-2.01, 1.32, 30.96], [-3.33, -0.64, 29.96], [-1.03, -0.04, 29.01], [-6.56, 5.66, 27.9], [-2.59, 0.26, 27.08], [-5.54, 4.33, 25.94], [-1.66, -1.09, 24.54], [-9.87, 0.85, 35.88], [-11.21, -1.1, 34.89], [-11.53, 1.21, 33.98], [-9.23, 1.81, 32.98], [-10.56, -0.14, 31.94], [-10.88, 2.18, 30.96], [-12.18, 0.23, 29.96], [-9.88, 0.85, 28.95], [-11.21, -1.11, 27.91], [-11.43, 1.16, 26.95], [-10.22, -2.45, 25.98], [-11.26, -0.87, 24.29], [-4.64, -2.55, 35.88], [-10.19, 3.16, 34.89], [-6.3, -2.19, 33.98], [-3.99, -1.6, 32.98], [-5.33, -3.55, 31.94], [-5.64, -1.23, 30.96], [-6.97, -3.17, 29.96], [-4.67, -2.57, 28.94], [-10.23, 3.19, 27.94], [-6.33, -2.17, 26.93], [-9.25, 1.88, 25.96], [-5.62, -3.49, 24.92], [-3.62, 1.7, 35.88], [-4.96, -0.24, 34.89], [-5.28, 2.07, 33.98], [-2.97, 2.66, 32.98], [-4.31, 0.71, 31.94], [-4.62, 3.03, 30.96], [-5.95, 1.08, 29.96], [-3.65, 1.68, 28.99], [-4.97, -0.27, 27.94], [-5.3, 2.09, 27.04], [-3.97, -1.63, 25.93], [-4.19, 0.66, 25.47], [-8.27, -5.11, 35.88], [-13.83, 0.61, 34.89], [-9.94, -4.75, 33.98], [-7.63, -4.15, 32.98], [-8.97, -6.1, 31.94], [-9.28, -3.79, 30.96], [-10.6, -5.74, 29.99], [-8.3, -5.12, 28.98], [-13.86, 0.59, 28.01], [-10.07, -4.69, 27.03], [-12.94, -0.78, 26.03], [-9.04, -6.15, 25.54], [-7.25, -0.85, 35.88], [-8.6, -2.8, 34.89], [-8.92, -0.49, 33.98], [-6.61, 0.11, 32.98], [-7.95, -1.84, 31.94], [-8.26, 0.47, 30.96], [-9.58, -1.46, 29.96], [-7.28, -0.85, 28.96], [-8.63, -2.77, 27.95], [-8.92, -0.49, 26.83], [-7.7, -4.09, 26.07], [-8.16, -2.14, 24.29], [-10.89, -3.41, 35.88], [-1.32, 2.31, 34.89], [-12.55, -3.04, 33.98], [-10.25, -2.45, 32.98], [-11.58, -4.4, 31.94], [-11.9, -2.08, 30.96], [-2.31, 3.64, 29.98], [-10.91, -3.41, 29.0], [-1.35, 2.3, 28.05], [-12.54, -3.06, 26.99], [-11.34, -6.74, 26.16], [-11.68, -4.4, 25.05]], "relaxed_positions_A": [[-7.08, 4.87, 7.32], [-5.67, 5.7, 7.32], [-5.67, 4.17, 7.85], [-2.86, -1.26, 7.86], [-7.19, 3.76, 8.63], [-4.58, 5.27, 8.64], [-1.31, -0.84, 8.61], [-6.78, 1.48, 8.38], [-3.81, -2.36, 8.66], [-5.77, 0.56, 8.74], [-7.81, 2.39, 8.73], [-2.9, -1.08, 9.57], [-5.62, 4.01, 9.57], [-5.0, 1.02, 9.99], [-8.55, 1.91, 9.99], [-5.61, 5.76, 10.06], [-7.12, 4.85, 10.08], [-8.56, 0.2, 10.54], [-5.0, 2.72, 10.54], [-10.92, -7.66, 11.43], [-7.54, 1.41, 11.44], [-8.51, 2.93, 11.43], [-4.7, -2.35, 11.48], [-5.9, 1.5, 11.44], [-7.83, 4.38, 11.44], [-4.94, 6.26, 11.43], [-5.01, 2.73, 12.33], [-8.55, 0.19, 12.34], [-7.11, 4.85, 12.79], [-5.61, 5.76, 12.81], [-8.55, 1.92, 12.86], [-5.0, 1.02, 12.87], [-5.62, 4.02, 13.32], [-2.91, -1.1, 13.33], [-7.15, 3.83, 14.23], [-4.61, 5.25, 14.23], [-1.37, -0.89, 14.23], [-6.82, 1.49, 14.23], [-3.79, -2.33, 14.23], [-5.73, 0.56, 14.23], [-7.89, 2.44, 14.23], [-2.91, -1.1, 15.13], [-5.62, 4.02, 15.14], [-5.0, 1.02, 15.59], [-8.55, 1.92, 15.6], [-5.61, 5.76, 15.65], [-7.11, 4.85, 15.66], [-8.55, 0.19, 16.12], [-5.01, 2.73, 16.12], [-4.21, 7.66, 17.02], [-7.55, 1.42, 17.02], [-8.51, 2.94, 17.02], [-4.72, -2.35, 17.02], [-5.9, 1.51, 17.02], [-7.84, 4.39, 17.02], [-4.95, 6.27, 17.02], [-5.01, 2.73, 17.92], [-8.55, 0.19, 17.93], [-7.11, 4.85, 18.38], [-5.61, 5.76, 18.4], [-8.55, 1.92, 18.45], [-5.0, 1.02, 18.46], [-5.62, 4.02, 18.91], [-2.91, -1.1, 18.92], [-7.15, 3.85, 19.82], [-4.62, 5.26, 19.87], [-1.37, -0.9, 19.85], [-6.81, 1.48, 19.76], [-3.8, -2.33, 19.8], [-5.73, 0.53, 19.79], [-7.85, 2.45, 19.77], [-2.9, -1.1, 20.71], [-5.65, 4.03, 20.76], [-5.0, 0.96, 21.14], [-8.53, 1.9, 21.09], [-5.65, 5.78, 21.34], [-7.17, 4.89, 21.29], [-8.51, 0.16, 21.59], [-5.07, 2.71, 21.73], [-15.06, -0.02, 22.65], [-7.53, 1.39, 22.45], [-8.5, 2.97, 22.48], [-4.68, -2.46, 23.53], [-5.93, 1.41, 22.46], [-8.02, 4.47, 22.52], [-5.05, 6.34, 22.78], [-5.15, 2.57, 23.53], [-8.44, 0.16, 23.35], [-8.46, 1.85, 23.86], [-5.31, 0.87, 23.88], [-12.95, -2.79, 7.32], [-11.55, -1.96, 7.32], [-11.55, -3.5, 7.85], [-12.94, -1.26, 7.86], [-2.15, 3.76, 8.63], [-10.45, -2.39, 8.64], [-11.4, -0.84, 8.61], [-1.74, 1.48, 8.38], [-2.98, 5.3, 8.66], [-0.73, 0.56, 8.74], [-2.77, 2.39, 8.73], [-12.98, -1.08, 9.57], [-11.49, -3.66, 9.57], [-10.87, -6.65, 9.99], [-3.51, 1.91, 9.99], [-11.48, -1.91, 10.06], [-12.99, -2.82, 10.08], [-3.52, 0.2, 10.54], [-10.88, -4.94, 10.54], [-10.09, 0.01, 11.43], [-2.5, 1.41, 11.44], [-3.47, 2.93, 11.43], [-3.87, 5.32, 11.48], [-0.86, 1.5, 11.44], [-2.79, 4.38, 11.44], [-10.81, -1.41, 11.43], [-10.88, -4.93, 12.33], [-3.51, 0.19, 12.34], [-12.98, -2.82, 12.79], [-11.48, -1.91, 12.81], [-3.51, 1.92, 12.86], [-10.87, -6.65, 12.87], [-11.49, -3.64, 13.32], [-12.99, -1.1, 13.33], [-2.11, 3.83, 14.23], [-10.49, -2.41, 14.23], [-11.45, -0.89, 14.23], [-1.78, 1.49, 14.23], [-2.96, 5.34, 14.23], [-0.69, 0.56, 14.23], [-2.85, 2.44, 14.23], [-12.99, -1.1, 15.13], [-11.49, -3.64, 15.14], [-10.87, -6.65, 15.59], [-3.51, 1.92, 15.6], [-11.48, -1.91, 15.65], [-12.98, -2.82, 15.66], [-3.51, 0.19, 16.12], [-10.88, -4.93, 16.12], [-10.08, -0.0, 17.02], [-2.51, 1.42, 17.02], [-3.47, 2.94, 17.02], [-3.89, 5.32, 17.02], [-0.86, 1.51, 17.02], [-2.8, 4.39, 17.02], [-10.82, -1.4, 17.02], [-10.88, -4.93, 17.92], [-3.51, 0.19, 17.93], [-12.98, -2.82, 18.38], [-11.48, -1.91, 18.4], [-3.51, 1.92, 18.45], [-10.87, -6.65, 18.46], [-11.49, -3.64, 18.91], [-12.99, -1.1, 18.92], [-2.12, 3.84, 19.85], [-10.49, -2.41, 19.85], [-11.46, -0.91, 19.83], [-1.77, 1.49, 19.83], [-2.98, 5.34, 19.85], [-0.68, 0.56, 19.83], [-2.85, 2.43, 19.84], [-12.99, -1.12, 20.73], [-11.51, -3.63, 20.74], [-10.85, -6.66, 21.18], [-3.52, 1.92, 21.21], [-11.5, -1.91, 21.29], [-13.01, -2.82, 21.35], [-3.5, 0.16, 21.68], [-10.86, -4.9, 21.67], [-9.98, -0.08, 22.51], [-2.51, 1.4, 22.64], [-3.55, 2.92, 22.67], [-4.05, 5.28, 22.97], [-0.82, 1.48, 22.58], [-2.98, 4.38, 22.66], [-10.86, -1.38, 22.64], [-10.84, -4.96, 23.38], [-3.56, 0.14, 23.46], [-3.58, 1.83, 24.06], [-10.8, -6.57, 24.04], [-7.91, -2.79, 7.32], [-6.5, -1.96, 7.32], [-6.5, -3.5, 7.85], [-7.9, -1.26, 7.86], [-8.02, -3.9, 8.63], [-5.41, -2.39, 8.64], [-6.35, -0.84, 8.61], [-11.82, 1.48, 8.38], [-8.85, -2.36, 8.66], [-10.82, 0.56, 8.74], [-8.64, -5.28, 8.73], [-7.94, -1.08, 9.57], [-6.45, -3.66, 9.57], [-10.04, 1.02, 9.99], [-9.38, -5.76, 9.99], [-6.44, -1.91, 10.06], [-7.95, -2.82, 10.08], [-13.6, 0.2, 10.54], [-10.05, 2.72, 10.54], [-5.05, 0.01, 11.43], [-12.58, 1.41, 11.44], [-9.34, -4.74, 11.43], [-9.74, -2.35, 11.48], [-10.94, 1.5, 11.44], [-8.66, -3.28, 11.44], [-5.77, -1.41, 11.43], [-10.05, 2.73, 12.33], [-13.59, 0.19, 12.34], [-7.94, -2.82, 12.79], [-6.44, -1.91, 12.81], [-9.38, -5.74, 12.86], [-10.04, 1.02, 12.87], [-6.45, -3.64, 13.32], [-7.95, -1.1, 13.33], [-7.98, -3.83, 14.23], [-5.44, -2.41, 14.23], [-6.41, -0.89, 14.23], [-11.86, 1.49, 14.23], [-8.83, -2.33, 14.23], [-10.78, 0.56, 14.23], [-8.72, -5.23, 14.23], [-7.95, -1.1, 15.13], [-6.45, -3.64, 15.14], [-10.04, 1.02, 15.59], [-9.38, -5.74, 15.6], [-6.44, -1.91, 15.65], [-7.94, -2.82, 15.66], [-13.59, 0.19, 16.12], [-10.05, 2.73, 16.12], [-5.04, -0.0, 17.02], [-12.59, 1.42, 17.02], [-9.34, -4.73, 17.02], [-9.76, -2.35, 17.02], [-10.94, 1.51, 17.02], [-8.67, -3.28, 17.02], [-5.78, -1.4, 17.02], [-10.05, 2.73, 17.92], [-13.59, 0.19, 17.93], [-7.94, -2.82, 18.38], [-6.44, -1.91, 18.4], [-9.38, -5.74, 18.45], [-10.04, 1.02, 18.46], [-6.45, -3.64, 18.91], [-7.95, -1.1, 18.92], [-7.99, -3.82, 19.82], [-5.44, -2.42, 19.81], [-6.4, -0.92, 19.81], [-11.87, 1.49, 19.79], [-8.83, -2.32, 19.83], [-10.79, 0.54, 19.8], [-8.71, -5.22, 19.79], [-7.9, -1.12, 20.69], [-6.47, -3.66, 20.71], [-10.02, 1.0, 21.11], [-9.34, -5.71, 21.16], [-6.4, -1.99, 21.27], [-7.97, -2.79, 21.28], [-13.55, 0.18, 21.7], [-10.03, 2.71, 21.62], [-5.0, -0.21, 22.52], [-12.51, 1.46, 22.53], [-9.27, -4.6, 22.57], [-9.85, -2.33, 23.2], [-10.87, 1.52, 22.56], [-8.68, -3.13, 22.65], [-5.58, -1.65, 22.55], [-9.94, 2.66, 23.39], [-13.49, 0.29, 23.51], [-9.24, -5.65, 23.84], [-9.95, 0.92, 23.94], [-13.5, -1.89, 35.98], [-3.93, 3.82, 34.98], [-4.25, 6.13, 34.08], [-12.86, -0.94, 33.07], [-3.28, 4.78, 32.04], [-14.51, -0.57, 31.06], [-4.92, 5.13, 30.05], [-13.53, -1.9, 29.07], [-3.95, 3.85, 28.03], [-4.26, 6.1, 26.96], [-2.96, 2.47, 26.18], [-3.09, 4.68, 24.93], [-6.23, 3.22, 35.98], [-7.57, 1.27, 34.98], [-7.89, 3.58, 34.08], [-5.58, 4.17, 33.07], [-6.92, 2.22, 32.04], [-7.23, 4.54, 31.06], [-8.55, 2.6, 30.04], [-6.25, 3.21, 29.02], [-7.57, 1.25, 27.98], [-7.9, 3.57, 26.98], [-6.52, -0.03, 25.97], [-6.88, 2.27, 25.12], [-0.99, -0.19, 35.98], [-6.55, 5.53, 34.98], [-2.66, 0.17, 34.08], [-11.26, -6.9, 33.07], [-1.69, -1.18, 32.04], [-2.0, 1.13, 31.06], [-3.33, -0.83, 30.05], [-1.02, -0.23, 29.08], [-6.55, 5.49, 27.96], [-2.58, 0.09, 27.11], [-5.51, 4.16, 25.94], [-1.58, -1.25, 24.68], [-9.86, 0.66, 35.98], [-11.21, -1.29, 34.98], [-11.53, 1.02, 34.08], [-9.22, 1.62, 33.07], [-10.56, -0.33, 32.04], [-10.87, 1.98, 31.06], [-12.18, 0.04, 30.05], [-9.87, 0.66, 29.06], [-11.2, -1.28, 28.0], [-11.45, 1.0, 27.05], [-10.23, -2.6, 26.05], [-11.19, -0.86, 24.41], [-4.63, -2.75, 35.98], [-10.19, 2.97, 34.98], [-6.29, -2.38, 34.08], [-3.99, -1.79, 33.07], [-5.33, -3.74, 32.04], [-5.64, -1.42, 31.06], [-6.96, -3.37, 30.05], [-4.66, -2.75, 29.01], [-10.2, 2.99, 28.01], [-6.31, -2.36, 27.0], [-9.21, 1.67, 26.07], [-5.72, -3.68, 24.93], [-3.61, 1.51, 35.98], [-4.96, -0.44, 34.98], [-5.27, 1.87, 34.08], [-2.97, 2.47, 33.07], [-4.3, 0.52, 32.04], [-4.62, 2.84, 31.06], [-5.94, 0.89, 30.04], [-3.63, 1.49, 29.05], [-4.98, -0.45, 28.01], [-5.28, 1.9, 27.06], [-3.99, -1.87, 25.92], [-4.15, 0.45, 25.47], [-8.27, -5.3, 35.98], [-13.83, 0.42, 34.98], [-9.93, -4.94, 34.08], [-7.63, -4.34, 33.07], [-8.96, -6.29, 32.04], [-9.28, -3.98, 31.06], [-10.59, -5.93, 30.07], [-8.29, -5.3, 29.06], [-13.85, 0.41, 28.1], [-10.06, -4.86, 27.06], [-12.92, -0.96, 26.09], [-9.02, -6.35, 25.58], [-7.25, -1.04, 35.98], [-8.59, -2.99, 34.98], [-8.91, -0.68, 34.08], [-6.61, -0.09, 33.07], [-7.94, -2.03, 32.04], [-8.26, 0.28, 31.06], [-9.58, -1.66, 30.05], [-7.28, -1.04, 29.03], [-8.62, -2.96, 28.03], [-8.88, -0.67, 26.9], [-7.75, -4.31, 26.14], [-8.17, -2.33, 24.44], [-10.89, -3.6, 35.98], [-1.32, 2.12, 34.98], [-12.55, -3.24, 34.08], [-10.24, -2.64, 33.07], [-11.58, -4.59, 32.04], [-11.89, -2.28, 31.06], [-2.31, 3.45, 30.06], [-10.91, -3.6, 29.09], [-1.33, 2.11, 28.11], [-12.52, -3.23, 27.07], [-11.33, -6.92, 26.19], [-11.7, -4.56, 25.11]], "largest_force_eV_per_A": 0.164}, "notes_on_the_results": {"warnings": ["Alone, the slab of B₄C has states deep in its gap, as a face that isn't fully reconstructed does. Its bare levels, the dipole and the work may therefore be far from a real surface's, and so may the line-up where the crystals hardly bond.", "Alone, the slab of B₄C has rearranged, moving an atom of B by 1.9 Å. Its bare levels are that slab's, and the work is measured against it.", "The method joins the film to the table's slab again only where under 0.5 J/m² of work is left, so this joined cell is the search's own, and may not be the lowest. A lower one would have a higher work, and could have another line-up and dipole.", "The comparison with measurements had each search's own bare slabs and joined cell, so it doesn't test a work that is found this way."]}, "run_times": ["structure search with the learned potential PET-MAD and D3 (378 atoms): 2,098 s on 16 vCPUs (AMD EPYC).", "r²SCAN+rVV10 potentials and edges of a bulk crystal in our DFT code (15 atoms): 5 s on 16 vCPUs (AMD EPYC).", "HSE06 band edges of a bulk crystal in our DFT code (15 atoms): 6 s on 16 vCPUs (AMD EPYC).", "r²SCAN+rVV10 relaxation of a slab in our DFT code, 5 runs (108 to 378 atoms): 120 to 3,066 s each on 16 vCPUs (Intel Xeon).", "r²SCAN+rVV10 single point of a slab in our DFT code, 2 runs (378 atoms): 333 to 883 s each on 60 vCPUs (AMD EPYC, Intel Xeon).", "r²SCAN+rVV10 single point of a slab in our DFT code, 3 runs (108 to 270 atoms): 65 to 247 s each on 16 vCPUs (Intel Xeon).", "r²SCAN+rVV10 single point of the table's slab in our DFT code (270 atoms): 160 s on 16 vCPUs (AMD EPYC).", "HSE06 band edges of B₄C, at listed points and over the zone, in our DFT code (15 atoms): 14 s on 16 vCPUs (AMD EPYC)."]}